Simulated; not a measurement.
{"property": "how strain changes a point defect's energies", "host": "rutile SnO2", "formula": "SnO2", "defect": "Ca on a site of Sn", "symbol": "Ca_Sn", "method": "Plane-wave PAW DFT, in a supercell of 120 sites with one k-point away from Γ, Gaussian smearing of 0.01 eV and no symmetry, at 0 K and without vibrations, dispersion or spin–orbit coupling. Each charge starts from its own lowest site, structure and spin, which a search of many sites, rebonded shapes and random moves had found in r²SCAN and HSE06, without strain and with an older build. HSE06 relaxed the atoms to 0.005 eV/Å without strain, and to 0.01 at each strain of the series. DD-r²SCAN, r²SCAN and HSEsol each moved the atoms again, without strain. Each method has its own lattice and elastic constants, and its cutoff's middle is 510 eV in HSE06, 570 eV in DD-r²SCAN, 570 eV in r²SCAN and 570 eV in HSEsol. DD-r²SCAN is a dielectric-dependent global hybrid on r²SCAN, whose 24.3% of exact exchange is the inverse of r²SCAN's optical permittivity. G₀W₀ gives only the slope of the host's gap, on r²SCAN's orbitals and lattice and among 4×4×4 k-points, and warned that its gap or screening isn't converged. Each relaxed cell was searched for lower electronic states, with an open shell's net spin held. A strained one starts from the unstrained structure and magnetic order, so another form may come lower under strain. Dipoles come from the stress less the perfect supercell's, averaged over the defect's own symmetry. Charged formation energies have Kumagai and Oba's correction, with r²SCAN's static permittivity and its slope in the strain. Their dipoles take the band edge's own slope, in place of the program's estimated offset.", "known_error": "Against measurements, and as a share of their mean size, HSE06 missed the volumes of 12 dopants in Si, Ge, GaAs and diamond by 20% on average, the pressure shifts of 16 levels in Si, Ge, GaAs and InP by 19%, and the traceless dipoles of 6 defects in Si and diamond by 26%, with every clear sign right. Most of those levels' shifts are largely the band's own. No other host was checked, and so no oxide or nitride.", "definitions": "Strain and stress are positive in tension. The conventional cell's a lies along x and its b in the plane of x and y, and tensors are listed as xx, yy, zz, yz, xz and xy. The elastic dipole is minus the formation energy's slope in the strain, with the atoms' chemical potentials fixed. The relaxation volume is that energy's slope in the pressure, where 1 Å³ is 6.24 meV/GPa. It's the crystal's change of volume at a fixed number of sites. An atom's listed neighbours are only its nearest, and may leave out bonds that are over about a tenth longer. A charged defect's values depend on where its electrons go, and have the Fermi level tied to the valence band's top unless they name the conduction band. Where a strain splits either edge, dipoles and slopes take its mean, while the series takes the highest valence state and the lowest conduction one. Under biaxial strain the crystal is a film on the named plane with a free face, and under uniaxial stress a bar along the named direction with free sides, both by linear elasticity. The values hold only for the printed form and its copies under the host's symmetry. Any form on an unlike site or along an unlike bond wasn't strained, though it can lie close in energy and have slopes of the other sign.", "notes": ["By the search it can also take the charge +1 and +2, at which it wasn't strained.", "All the methods share a supercell and k-point that needn't have the host's symmetry. Where an unpaired electron has nearly equal orbitals to choose from, that can pick one or turn the dipole.", "r²SCAN has no value for the charge 0, since its spin was shared out differently.", "r²SCAN has no value for the charge -1, since its spin was shared out differently."], "host_crystal": {"space_group": "P4_2/mnm", "a_b_c_Å": {"HSE06": [4.755, 4.755, 3.188], "DD-r²SCAN": [4.721, 4.721, 3.172], "r²SCAN": [4.76, 4.76, 3.201], "HSEsol": [4.718, 4.718, 3.172]}, "volume_per_atom_Å3": {"HSE06": 12.01, "DD-r²SCAN": 11.78, "r²SCAN": 12.08, "HSEsol": 11.77}, "bulk_modulus_GPa": {"HSE06": 206, "DD-r²SCAN": 227, "r²SCAN": 203, "HSEsol": 220}, "elastic_constants_in_HSE06_GPa": {"C11": 259, "C12": 173, "C13": 155, "C33": 454, "C44": 101, "C66": 206}, "band_gap_eV": {"HSE06": 2.94, "DD-r²SCAN": 4.32, "r²SCAN": 1.78, "HSEsol": 3.08}, "gap_under_pressure_meV_per_GPa": {"HSE06": 55.0, "DD-r²SCAN": 53.7, "r²SCAN": 53.5, "HSEsol": 53.4, "G₀W₀": 69.0}, "dipole_to_add_per_unit_charge_for_the_conduction_band_in_HSE06_eV": [10.5, 10.5, 15.2, 0.0, 0.0, 0.0]}, "states": [{"charge": 0, "net_spin_μB": 2, "structure_in_HSE06": {"point_group_within_0.04_Å": "mm2", "in_words": "One Ca has 4 O at 2.17 to 2.19 Å and 2 O at 2.37 Å, and lies 0.23 Å from a site of Sn, which in the perfect crystal has 6 neighbours at a mean 2.06 Å. The largest moments, in μB, are 0.85 on O and 0.85 on O.", "nearest_atoms_Å": ["Ca 0.00 0.00 0.00", "O 0.85 -0.84 -1.80", "O 0.85 -0.84 1.81", "O -1.74 -1.34 0.00", "O 1.32 1.75 0.00", "O -1.14 1.13 1.74", "O -1.14 1.14 -1.74"]}, "Bader_charges_and_volumes_in_HSE06": "Ca +1.60 e and 10.7 Å³; the perfect host's O -1.32 e and 13.1 Å³; the perfect host's Sn +2.64 e and 9.8 Å³", "elastic_dipole_eV": {"HSE06": [16.3, 16.3, 17.8, 0.0, 0.0, -5.3], "DD-r²SCAN": [17.6, 17.6, 18.8, 0.0, 0.0, -6.2], "HSEsol": [16.3, 16.3, 17.5, 0.0, 0.0, -5.1]}, "relaxation_volume_Å3": {"HSE06": 12.9, "DD-r²SCAN": 12.6, "HSEsol": 12.0}, "slopes_of_the_formation_energy": {"meV_per_%_of_biaxial_strain": {"(0 0 1)": {"HSE06": -204, "DD-r²SCAN": -222, "HSEsol": -202}}, "meV_per_%_of_strain_under_uniaxial_stress": {"[1 0 0]": {"HSE06": -43, "DD-r²SCAN": -44, "HSEsol": -40}}}}, {"charge": -1, "net_spin_μB": 1, "structure_in_HSE06": {"point_group_within_0.04_Å": "m", "in_words": "One Ca has 6 O at 2.18 to 2.36 Å and 1 Sn at 3.14 Å, and lies on a site of Sn, which in the perfect crystal has 6 neighbours at a mean 2.06 Å. The largest moments, in μB, are 0.84 on O.", "nearest_atoms_Å": ["Ca 0.00 0.00 0.00", "O 0.93 -0.92 1.75", "O -1.64 -1.46 -0.06", "O 1.45 1.65 -0.06", "O 0.92 -0.91 -1.81", "O -1.04 1.04 1.70", "O -1.06 1.05 -1.83", "Sn -0.07 0.08 3.14"]}, "Bader_charges_and_volumes_in_HSE06": "Ca +1.60 e and 10.6 Å³", "elastic_dipole_eV": {"HSE06": [15.8, 15.8, 17.6, 0.9, -0.9, -0.2], "DD-r²SCAN": [17.1, 17.1, 18.6, 0.9, -0.9, -0.7], "HSEsol": [15.9, 15.9, 17.4, 0.8, -0.8, -0.2]}, "relaxation_volume_Å3": {"HSE06": 12.5, "DD-r²SCAN": 12.3, "HSEsol": 11.8}, "relaxation_volume_with_the_Fermi_level_at_the_conduction_band_Å3": {"HSE06": 3.7, "DD-r²SCAN": 3.7, "HSEsol": 3.2}, "slopes_of_the_formation_energy": {"meV_per_%_of_biaxial_strain": {"(0 0 1)": {"HSE06": -195, "DD-r²SCAN": -214, "HSEsol": -196}}, "meV_per_%_of_strain_under_uniaxial_stress": {"[1 0 0]": {"HSE06": -41, "DD-r²SCAN": -43, "HSEsol": -39}}}}, {"charge": -2, "net_spin_μB": 0, "structure_in_HSE06": {"point_group_within_0.1_Å": "mmm", "in_words": "One Ca has 6 O at 2.20 to 2.24 Å, and lies on a site of Sn, which in the perfect crystal has 6 neighbours at a mean 2.06 Å.", "nearest_atoms_Å": ["Ca 0.00 0.00 0.00", "O -1.56 -1.55 0.00", "O 1.56 1.55 0.00", "O -0.98 0.98 1.76", "O 0.98 -0.98 -1.77", "O 0.98 -0.98 1.77", "O -0.98 0.98 -1.76"]}, "Bader_charges_and_volumes_in_HSE06": "Ca +1.60 e and 10.5 Å³", "elastic_dipole_eV": {"HSE06": [15.5, 15.5, 18.2, 0.0, 0.0, 4.3], "DD-r²SCAN": [16.8, 16.8, 19.1, 0.0, 0.0, 4.2], "r²SCAN": [15.2, 15.2, 17.4, 0.0, 0.0, 4.2], "HSEsol": [15.8, 15.8, 17.9, 0.0, 0.0, 4.1]}, "relaxation_volume_Å3": {"HSE06": 12.4, "DD-r²SCAN": 12.1, "r²SCAN": 12.3, "HSEsol": 11.8}, "relaxation_volume_with_the_Fermi_level_at_the_conduction_band_Å3": {"HSE06": -5.2, "DD-r²SCAN": -5.1, "r²SCAN": -4.9, "HSEsol": -5.3}, "slopes_of_the_formation_energy": {"meV_per_%_of_biaxial_strain": {"(0 0 1)": {"HSE06": -185, "DD-r²SCAN": -203, "r²SCAN": -183, "HSEsol": -189}}, "meV_per_%_of_strain_under_uniaxial_stress": {"[1 0 0]": {"HSE06": -39, "DD-r²SCAN": -40, "r²SCAN": -37, "HSEsol": -38}}}}], "levels": [{"transition": "(0/-1)", "above_the_valence_band_eV": {"HSE06": 0.89, "DD-r²SCAN": 1.55, "HSEsol": 0.82}, "growth_of_its_distance_from_the_valence_band_meV_per_GPa": {"HSE06": -2, "DD-r²SCAN": -2, "HSEsol": -1}, "growth_of_its_distance_from_the_conduction_band_meV_per_GPa": {"HSE06": 57, "DD-r²SCAN": 56, "HSEsol": 55}}, {"transition": "(-1/-2)", "above_the_valence_band_eV": {"HSE06": 1.15, "DD-r²SCAN": 1.81, "HSEsol": 1.07}, "growth_of_its_distance_from_the_valence_band_meV_per_GPa": {"HSE06": -1, "DD-r²SCAN": -1, "HSEsol": 0}, "growth_of_its_distance_from_the_conduction_band_meV_per_GPa": {"HSE06": 56, "DD-r²SCAN": 55, "HSEsol": 54}}], "agreement_of_the_methods": "Each of the defect's volumes and slopes has 3 to 4 methods. Of the 13 that aren't close to zero, they agree on every sign, and their range is a median 9% of the largest size.", "series_in_HSE06": {"hydrostatic_pressure": {"volume_change_%": [-1.5, 0.0, 1.5], "pressure_GPa": [3.22, 0.0, -2.96], "band_gap_eV": [3.117, 2.944, 2.778], "charge_0": {"change_in_formation_energy_meV": [248, 0, -248], "mean_distance_from_Ca_to_its_6_nearest_O_Å": [2.229, 2.243, 2.258]}, "charge_-1": {"change_in_formation_energy_meV": [244, 0, -242], "mean_distance_from_Ca_to_its_6_nearest_O_Å": [2.22, 2.235, 2.25]}, "charge_-2": {"change_in_formation_energy_meV": [245, 0, -242], "mean_distance_from_Ca_to_its_6_nearest_O_Å": [2.215, 2.23, 2.245]}, "(0/-1)_above_the_valence_band_eV": [0.891, 0.895, 0.9], "(-1/-2)_above_the_valence_band_eV": [1.147, 1.147, 1.147]}, "biaxial_strain_on_(0 0 1)": {"strain_%": [-2.0, -1.0, 0.0, 1.0, 2.0], "stress_GPa": [-6.99, -3.38, 0.0, 3.14, 6.02], "volume_change_per_unit_strain": 1.32, "band_gap_eV": [3.184, 3.058, 2.944, 2.844, 2.76], "rise_of_the_valence_top_beyond_its_mean_slope_meV": [-8, -2, 0, -2, -9], "charge_0": {"change_in_formation_energy_meV": [410, 205, 0, -202, -396], "mean_distance_from_Ca_to_its_6_nearest_O_Å": [2.225, 2.234, 2.243, 2.253, 2.262]}, "charge_-1": {"change_in_formation_energy_meV": [406, 200, 0, -193, -375], "mean_distance_from_Ca_to_its_6_nearest_O_Å": [2.215, 2.225, 2.235, 2.245, 2.255]}, "charge_-2": {"change_in_formation_energy_meV": [400, 196, 0, -184, -354], "mean_distance_from_Ca_to_its_6_nearest_O_Å": [2.209, 2.22, 2.23, 2.24, 2.25]}, "(0/-1)_above_the_valence_band_eV": [0.89, 0.89, 0.895, 0.904, 0.916], "(-1/-2)_above_the_valence_band_eV": [1.14, 1.142, 1.147, 1.155, 1.167]}, "uniaxial_stress_along_[1 0 0]": {"strain_%": [-1.0, 0.0, 1.0], "stress_GPa": [-1.34, 0.0, 1.36], "volume_change_per_unit_strain": 0.27, "band_gap_eV": [2.968, 2.944, 2.923], "charge_0": {"change_in_formation_energy_meV": [38, 0, -45], "mean_distance_from_Ca_to_its_6_nearest_O_Å": [2.241, 2.243, 2.245]}, "charge_-1": {"change_in_formation_energy_meV": [40, 0, -41], "mean_distance_from_Ca_to_its_6_nearest_O_Å": [2.233, 2.235, 2.237]}, "charge_-2": {"change_in_formation_energy_meV": [44, 0, -38], "mean_distance_from_Ca_to_its_6_nearest_O_Å": [2.228, 2.23, 2.232]}, "(0/-1)_above_the_valence_band_eV": [0.897, 0.895, 0.898], "(-1/-2)_above_the_valence_band_eV": [1.15, 1.147, 1.149]}}, "run_times": ["HSE06 relaxation and search for lower states of the perfect supercell, in the DFT code (120 atoms): 27 s on one H200.", "HSE06 relaxation and search for lower states, in the DFT code, 3 runs (120 atoms): 23 to 32 s each on one H100.", "HSE06 relaxations and searches for lower states under strain of the perfect supercell, in the DFT code, 2 runs (120 atoms): 42 to 43 s each on one H200.", "HSE06 relaxations and searches for lower states under strain of the perfect supercell, in the DFT code (120 atoms): 67 s on one H100.", "HSE06 relaxations and searches for lower states under strain, in the DFT code, 3 runs (120 atoms): 134 to 186 s each on one H100.", "DD-r²SCAN relaxation and search for lower states of the perfect supercell, in the DFT code (120 atoms): 31 s on one H200.", "DD-r²SCAN relaxation and search for lower states, in the DFT code, 3 runs (120 atoms): 35 to 45 s each on one H100.", "r²SCAN relaxation and search for lower states of the perfect supercell, in the DFT code (120 atoms): 69 s on 8 vCPUs (AMD EPYC).", "r²SCAN relaxation and search for lower states, in the DFT code, 3 runs (120 atoms): 106 to 681 s each on 8 vCPUs (AMD EPYC 9755).", "HSEsol relaxation and search for lower states of the perfect supercell, in the DFT code (120 atoms): 30 s on one H200.", "HSEsol relaxation and search for lower states, in the DFT code, 3 runs (120 atoms): 33 to 45 s each on one H100."]}